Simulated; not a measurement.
{"formula": "Pb2SbAt", "space_group": "R-3m", "property": "plasma frequency and Fermi velocity", "method": {"name": "r²SCAN+rVV10", "program": "The DFT code and BoltzTraP2 26.3.1", "known_error": "In our tests on 28 metals, its plasma frequencies missed the measured ones by 13% in the median and were mostly too high, most of all in the magnets Fe and FeSn, at 1.7 and 2.6 times the measured."}, "notes": ["The remaining notes are on the crystal's structure and ground state.", "Nearly all the compounds of At from which the hull is built are copies of like elements' compounds, so a missing competing phase is likelier than usual.", "Spin–orbit coupling, left out unless a result names it, is strong in At. In our r²SCAN tests it raised four astatides' formation energies by 0.2 eV per At atom, lowered KAtF₄'s by as much, and narrowed the astatides' gaps by up to 0.9 eV."], "caution": "Some of these results are doubtful; see the notes after them.", "values": {"plasma_frequency_eV": null, "rms_fermi_velocity_1e5_m_per_s": null, "resistivity_times_mean_free_path_1e-16_ohm_m2": null}, "structure": {"cell": {"a": 4.617, "c": 23.668}, "sites": [["Pb", "6c", 0, 0, 0.2642], ["Sb", "3a", 0, 0, 0], ["At", "3b", 0, 0, 0.5]], "relaxed_in": "r²SCAN+rVV10", "starting_structure": "a guess, made by putting other elements into another crystal's structure, with its cell estimated from like compounds, by learned potentials and a fit to DFT's volumes"}, "ground_state": {"method": "r²SCAN+rVV10", "program": "dft", "energy_above_hull_meV_per_atom": 0, "magnetic_order": "none"}, "notes_on_the_results": {"notes": ["BoltzTraP2 interpolated the bands from 1030 irreducible k-points. The sums over the Fermi surface are at 300 K, without spin–orbit coupling. The plasma frequency is Drude's, unscreened. All electrons are taken to have one mean free path λ, which isn't calculated. Correlations that make electrons heavier are left out. The figures below failed a check, so they are only a guide, and aren't given as values.", "The plasma frequency is 0.26 eV in the ab plane and 0.18 along c, with a root mean square of 0.24. The root-mean-square velocity is 3.83 × 10⁵ m/s. On their own k-mesh, these sums have 0.005 states per eV and atom at the Fermi level.", "The resistivity times λ is 3300 × 10⁻¹⁶ Ω m² in the ab plane and 4700 along c, with a harmonic mean of 3700. A product of over 999 isn't given as a value, since it is only rough, and the k-mesh's noise can make it far too low.", "With under 0.02 states per eV and atom at the Fermi level the sums are unsure, since the k-meshes may miss or misjudge such small pockets of carriers.", "A plasma frequency under 0.2 eV may be mostly the k-mesh's noise.", "The remaining notes are on the crystal's structure and ground state.", "The ground state's bands, in r²SCAN+rVV10, touch or overlap only slightly, and that functional can close a real gap.", "Spin–orbit coupling takes the ground state's density of states at the Fermi level from 0.01 to 0.04 per eV per atom."]}, "run_times": {"this_property": ["r²SCAN+rVV10 single point with band energies, 2 runs (4 atoms, 338 k-points): 20 s (bands at 58 k-points) and 26 s (bands at 144 k-points) on 4 vCPUs (Intel Xeon).", "r²SCAN+rVV10 single point with band energies, 5 runs (4 atoms, 338 k-points): from 6 s (bands at 320 k-points) to 29 s (bands at 1,030 k-points) on 16 vCPUs, summing to 77 s.", "BoltzTraP2, band interpolation and Boltzmann transport, 4 runs (4 atoms, 2 bands): from 2 s (58 irreducible k-points) to 6 s (1,030 irreducible k-points) on 4 vCPUs (Intel Xeon), summing to 13 s.", "Together these used 24 vCPU-minutes."]}}